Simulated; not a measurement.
{"series": "The (10-10) films of Ni2Al3 (D513) with both faces ending in Al", "what_changes": "the thickness", "about": "These values are gathered from the members' own records, and the series may have further members that aren't given here. A pair of members is compared in the methods that have both. The methods disagree on it if two put it in opposite orders, each by more than any stated margin, and it's otherwise too close to tell if one is within that margin. Signs are counted likewise. A percentage is null where the mean size is within the margin. Agreement between methods doesn't show that they're right.", "quantities": [{"quantity": "the ballistic conductance per area along [1-210], in 1/(fΩ m²)", "methods_and_checks": ["Plane-wave DFT in VASP, for perfect, free-standing cuts through the crystal, relaxed in r²SCAN in their shortest repeat, and scaled to each other method's lattice. Sizes are nominal. The ballistic conductance counts the open channels at 300 K, and isn't a resistivity. It hasn't been checked against measurements."], "members": [{"member": "0.42 nm, of Al4Ni2", "note": "In r²SCAN, PBEsol and RPBE the conductance changes by over half within 0.1 eV of the chemical potential, so a small error in the levels would move it much.", "r²SCAN": 0.399, "PBEsol": 0.464, "RPBE": 0.482}, {"member": "0.76 nm, of Al7Ni4", "r²SCAN": 0.418, "PBEsol": 0.464, "RPBE": 0.45}, {"member": "1.11 nm, of Al10Ni6", "r²SCAN": 0.45, "PBEsol": 0.486, "RPBE": 0.469}, {"member": "1.80 nm, of Al16Ni10", "r²SCAN": 0.497, "PBEsol": 0.513, "RPBE": 0.499}, {"member": "2.84 nm, of Al25Ni16", "r²SCAN": 0.519, "PBEsol": 0.539, "RPBE": 0.521}], "agreement": {"margin": 0.02, "all methods": {"on_each_member's_sign": {"agree": 5, "disagree": 0}, "on_each_pair's_order": {"agree": 6, "disagree": 0, "too_close_to_tell": 4}}, "PBEsol against r²SCAN": {"on_each_member's_sign": {"agree": 5, "disagree": 0}, "on_each_pair's_order": {"agree": 9, "disagree": 0, "too_close_to_tell": 1}, "mean_difference": 0.0366, "mean_absolute_difference_as_percent_of_the_mean_size": 8.0, "mean_absolute_difference_in_changes_between_members_as_percent_of_their_mean_size": 38.9}, "RPBE against r²SCAN": {"on_each_member's_sign": {"agree": 5, "disagree": 0}, "on_each_pair's_order": {"agree": 6, "disagree": 0, "too_close_to_tell": 4}, "mean_difference": 0.0276, "mean_absolute_difference_as_percent_of_the_mean_size": 6.0, "mean_absolute_difference_in_changes_between_members_as_percent_of_their_mean_size": 60.2}}}, {"quantity": "the ballistic conductance per area along [0001], in 1/(fΩ m²)", "methods_and_checks": ["Plane-wave DFT in VASP, for perfect, free-standing cuts through the crystal, relaxed in r²SCAN in their shortest repeat, and scaled to each other method's lattice. Sizes are nominal. The ballistic conductance counts the open channels at 300 K, and isn't a resistivity. It hasn't been checked against measurements."], "members": [{"member": "0.42 nm, of Al4Ni2", "note": "In r²SCAN, PBEsol and RPBE the conductance changes by over half within 0.1 eV of the chemical potential, so a small error in the levels would move it much.", "r²SCAN": 0.136, "PBEsol": 0.151, "RPBE": 0.148}, {"member": "0.76 nm, of Al7Ni4", "r²SCAN": 0.32, "PBEsol": 0.342, "RPBE": 0.331}, {"member": "1.11 nm, of Al10Ni6", "r²SCAN": 0.329, "PBEsol": 0.356, "RPBE": 0.345}, {"member": "1.80 nm, of Al16Ni10", "r²SCAN": 0.336, "PBEsol": 0.36, "RPBE": 0.347}, {"member": "2.84 nm, of Al25Ni16", "r²SCAN": 0.35, "PBEsol": 0.371, "RPBE": 0.354}], "agreement": {"margin": 0.01, "all methods": {"on_each_member's_sign": {"agree": 5, "disagree": 0}, "on_each_pair's_order": {"agree": 6, "disagree": 0, "too_close_to_tell": 4}}, "PBEsol against r²SCAN": {"on_each_member's_sign": {"agree": 5, "disagree": 0}, "on_each_pair's_order": {"agree": 8, "disagree": 0, "too_close_to_tell": 2}, "mean_difference": 0.0218, "mean_absolute_difference_as_percent_of_the_mean_size": 7.4, "mean_absolute_difference_in_changes_between_members_as_percent_of_their_mean_size": 6.1}, "RPBE against r²SCAN": {"on_each_member's_sign": {"agree": 5, "disagree": 0}, "on_each_pair's_order": {"agree": 6, "disagree": 0, "too_close_to_tell": 4}, "mean_difference": 0.0108, "mean_absolute_difference_as_percent_of_the_mean_size": 3.7, "mean_absolute_difference_in_changes_between_members_as_percent_of_their_mean_size": 5.6}}}, {"quantity": "the excess energy over the bulk and any surplus element, for the nominal surface, as a mean of both faces, in J/m²", "methods_and_checks": ["Plane-wave DFT in VASP, for perfect, free-standing cuts through the crystal, relaxed in r²SCAN in their shortest repeat, and scaled to each other method's lattice. Sizes are nominal. The ballistic conductance counts the open channels at 300 K, and isn't a resistivity. It hasn't been checked against measurements."], "members": [{"member": "0.42 nm, of Al4Ni2", "note": "In r²SCAN, PBEsol and RPBE the conductance changes by over half within 0.1 eV of the chemical potential, so a small error in the levels would move it much.", "r²SCAN": 1.54, "PBEsol": 1.57, "RPBE": 1.3}, {"member": "0.76 nm, of Al7Ni4", "r²SCAN": 1.6, "PBEsol": 1.63, "RPBE": 1.36}, {"member": "1.11 nm, of Al10Ni6", "r²SCAN": 1.59, "PBEsol": 1.62, "RPBE": 1.35}, {"member": "1.80 nm, of Al16Ni10", "r²SCAN": 1.59, "PBEsol": 1.62, "RPBE": 1.35}, {"member": "2.84 nm, of Al25Ni16", "r²SCAN": 1.59, "PBEsol": 1.62, "RPBE": 1.35}], "agreement": {"margin": 0.03, "all methods": {"on_each_member's_sign": {"agree": 5, "disagree": 0}, "on_each_pair's_order": {"agree": 4, "disagree": 0, "too_close_to_tell": 6}}, "PBEsol against r²SCAN": {"on_each_member's_sign": {"agree": 5, "disagree": 0}, "on_each_pair's_order": {"agree": 4, "disagree": 0, "too_close_to_tell": 6}, "mean_difference": 0.03, "mean_absolute_difference_as_percent_of_the_mean_size": 1.9, "mean_absolute_difference_in_changes_between_members_as_percent_of_their_mean_size": null}, "RPBE against r²SCAN": {"on_each_member's_sign": {"agree": 5, "disagree": 0}, "on_each_pair's_order": {"agree": 4, "disagree": 0, "too_close_to_tell": 6}, "mean_difference": -0.24, "mean_absolute_difference_as_percent_of_the_mean_size": 15.2, "mean_absolute_difference_in_changes_between_members_as_percent_of_their_mean_size": null}}}]}